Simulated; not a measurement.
{"property": "energy of a planar fault in a random alloy", "host": "Mo", "host_structure": "bcc", "alloy": "Mo(1−x)Nb(x) at x = 0.5", "fault": "midpoint of the slip by 1/2[1 -1 1] on (1 1 0)", "series": ["The midpoint of the slip by 1/2[1 -1 1] on (1 1 0) in bcc Mo(1−x)Nb(x)"], "definition": "The energy is the excess over the same cell before it slips, for each unit of area. The midpoint lies at or near the top of the slip's barrier. It's the mean over six planes, each slipped in turn, with no atoms changing places, and so with no segregation. The alloy is taken as random, in the host's structure, and needn't be stable so.", "method": "r²SCAN, with plane waves and PAW, in a leaning periodic cell of 72 atoms with no vacuum, and one fault in its 14 Å. The cell is a special quasirandom one of our own making, with as many guests in each plane, annealed so that their pairs, and the changes in those on slipping, are near a random alloy's. Its volume and atoms were relaxed. After each slip the atoms and the cell's height relaxed again, with each atomic plane's centre held sideways. The plane waves faded out smoothly about a cutoff of 450 eV, with Gaussian smearing of 0.2 eV, and energies are taken to zero width. It was relaxed on 3×3×2 k-points, and its energy is on 6×5×4. The DFT code's search for lower electronic states ran on each final structure, on the coarser mesh, and included magnetic ones. PBEsol and RPBE repeated every slip as single points on r²SCAN's structures, at 300 and 300 eV. The structures were scaled by 0.993 for PBEsol and 1.008 for RPBE, which brings the pure host to that functional's own volume. There is no spin–orbit coupling, and no vibration or temperature. r²SCAN took 3 such cells, from different seeds, and the energy is their mean. The other methods took the first alone, and add r²SCAN's change from that to the mean. The details below are the first's.", "known_errors": "The energy of slip hasn't been checked against measurements. Denser k-meshes moved three metallic alloys' energies by about 2 mJ/m² or less, which is up to a third of a small one. Six pure metals in this short cell were within 3 mJ/m² of their own records, which is 16% for Ag. Dilute cells from different seeds can be alike, and then understate the error. ", "fault_energy_mJ_per_m2": {"r2SCAN": 1279, "PBEsol": 1313, "RPBE": 1175}, "agreement": "The methods agree on the sign. They span 138, or 11% of their mean size.", "by_cell_r2SCAN_mJ_per_m2": [1279, 1277, 1281], "by_slip_mJ_per_m2": {"r2SCAN": [1287, 1277, 1269, 1295, 1269, 1280], "PBEsol": [1319, 1311, 1303, 1327, 1301, 1314], "RPBE": [1182, 1173, 1165, 1190, 1164, 1175]}, "standard_deviation_of_single_slips_r2SCAN_mJ_per_m2": 10.4, "at_the_fault_r2SCAN": {"on_the_coarser_mesh_mJ_per_m2": 1290, "expansion_along_the_normal_ang": 0.23, "bonds_across_a_plane": {"Mo–Mo": {"count": 6.0, "mean_ang": 2.834}, "Mo–Nb": {"count": 12.0, "mean_ang": 2.84}, "Nb–Nb": {"count": 6.0, "mean_ang": 2.836}}}, "before_the_slip_r2SCAN": {"a_ang": 3.221, "a_over_the_host's": 1.0221, "bonds_in_the_cell": {"Mo–Mo": {"count": 71.0, "mean_ang": 2.764}, "Mo–Nb": {"count": 146.0, "mean_ang": 2.787}, "Nb–Nb": {"count": 71.0, "mean_ang": 2.82}}, "mean_bader_charges_e": {"Mo": -0.36, "Nb": 0.36}, "cell_ang": [[7.438, -5.259, 0.0], [1.859, 10.518, 0.0], [0.0, 0.0, 13.664]], "atoms_ang": ["Mo 0.948 1.339 1.115", "Mo 7.437 -1.334 1.174", "Mo 3.701 1.297 1.153", "Nb 2.805 3.926 1.139", "Nb 6.490 1.325 1.105", "Mo 5.568 3.964 1.139", "Nb 1.896 6.592 1.156", "Nb 8.333 3.959 1.108", "Mo 4.661 6.560 1.162", "Nb 1.870 -1.316 1.120", "Nb 5.575 -3.918 1.134", "Mo 4.659 -1.309 1.152", "Nb 0.020 0.036 3.413", "Mo 6.497 -2.623 3.439", "Nb 2.798 -0.023 3.419", "Nb 1.850 2.651 3.443", "Nb 5.582 -0.043 3.425", "Mo 4.641 2.645 3.379", "Mo 0.935 5.229 3.400", "Nb 7.449 2.597 3.414", "Mo 3.697 5.271 3.414", "Mo 2.821 7.881 3.435", "Nb 6.477 5.292 3.418", "Mo 3.719 -2.621 3.403", "Mo 0.906 1.315 5.708", "Mo 7.448 -1.332 5.690", "Nb 3.683 1.301 5.699", "Mo 2.768 3.954 5.677", "Nb 6.509 1.270 5.695", "Nb 5.542 3.928 5.676", "Nb 1.864 6.550 5.689", "Nb 8.389 3.991 5.713", "Nb 4.672 6.606 5.672", "Mo 1.862 -1.314 5.701", "Mo 5.609 -3.889 5.695", "Mo 4.635 -1.364 5.701", "Mo 0.031 0.006 7.972", "Mo 6.507 -2.648 7.947", "Mo 2.765 -0.018 7.972", "Nb 1.813 2.610 7.945", "Nb 5.592 -0.033 7.961", "Nb 4.640 2.625 8.020", "Mo 0.910 5.227 7.993", "Nb 7.479 2.603 8.014", "Nb 3.661 5.270 7.952", "Mo 2.806 7.917 7.947", "Nb 6.526 5.284 7.970", "Mo 3.717 -2.596 7.955", "Mo 0.924 1.308 10.252", "Mo 7.450 -1.321 10.215", "Mo 3.695 1.288 10.237", "Nb 2.780 3.893 10.280", "Mo 6.498 1.339 10.287", "Mo 5.608 3.933 10.268", "Nb 1.841 6.609 10.240", "Mo 8.359 3.961 10.256", "Nb 4.672 6.565 10.226", "Nb 1.827 -1.288 10.246", "Nb 5.625 -3.969 10.244", "Nb 4.669 -1.299 10.217", "Mo 0.014 -0.012 12.510", "Nb 6.558 -2.641 12.523", "Mo 2.779 0.049 12.515", "Mo 1.853 2.579 12.529", "Nb 5.559 0.005 12.521", "Nb 4.643 2.639 12.537", "Nb 0.920 5.233 12.531", "Mo 7.458 2.655 12.500", "Nb 3.740 5.304 12.544", "Mo 2.763 7.926 12.527", "Mo 6.523 5.222 12.516", "Nb 3.703 -2.617 12.555"]}, "run_times": ["r²SCAN relaxation of the perfect crystal, in the DFT code (1 atoms): 13 s on 8 vCPUs (AMD EPYC).", "r²SCAN relaxation and single point of the perfect alloy, in the DFT code, 3 runs (72 atoms): 645 to 731 s each on 16 vCPUs (AMD EPYC).", "r²SCAN relaxation and single point of the alloy, slipped on one plane, in the DFT code, 18 runs (72 atoms): 562 to 885 s each on 16 vCPUs (AMD EPYC).", "PBEsol search for the perfect crystal's volume, in the DFT code (1 atoms): 5 s on 8 vCPUs (AMD EPYC).", "PBEsol single points on r²SCAN's structures, in the DFT code, 7 runs (72 atoms): 147 to 200 s each on 16 vCPUs (AMD EPYC).", "RPBE search for the perfect crystal's volume, in the DFT code (1 atoms): 6 s on 8 vCPUs (AMD EPYC).", "RPBE single points on r²SCAN's structures, in the DFT code, 7 runs (72 atoms): 154 to 279 s each on 16 vCPUs (AMD EPYC)."]}